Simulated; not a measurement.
{"formula": "Y3Pd8Au", "space_group": "R3m", "property": "plasma frequency and Fermi velocity", "method": {"name": "r²SCAN", "program": "The DFT code and BoltzTraP2 26.3.1", "known_error": "In our tests on 28 metals, its plasma frequencies missed the measured ones by 13% in the median and were mostly too high, most of all in the magnets Fe and FeSn, at 1.7 and 2.6 times the measured."}, "notes": ["BoltzTraP2 interpolated the bands from 290 irreducible k-points. The sums over the Fermi surface are at 300 K, without spin–orbit coupling. The plasma frequency is Drude's, unscreened. All electrons are taken to have one mean free path λ, which isn't calculated. Correlations that make electrons heavier are left out."], "values": {"plasma_frequency_eV": 3.14, "rms_fermi_velocity_1e5_m_per_s": 3.68, "resistivity_times_mean_free_path_1e-16_ohm_m2": 19.3, "lowest_plasma_frequency_eV": 2.83, "highest_plasma_frequency_eV": 3.29, "resistivity_times_mean_free_path_along_best_axis_1e-16_ohm_m2": 18.0, "resistivity_times_mean_free_path_along_worst_axis_1e-16_ohm_m2": 22.6}, "structure": {"cell": {"a": 5.343, "c": 26.432}, "sites": [["Y", "3a", 0, 0, 0], ["Y", "3a", 0, 0, 0.1322], ["Y", "3a", 0, 0, 0.5239], ["Pd", "3a", 0, 0, 0.3221], ["Pd", "3a", 0, 0, 0.8219], ["Pd", "9b", 0.1664, 0.8336, 0.4063], ["Pd", "9b", 0.1684, 0.8316, 0.9044], ["Au", "3a", 0, 0, 0.6405]], "relaxed_in": "r²SCAN", "starting_structure": "a guess, made by putting other elements into a known structure and scaling its cell"}, "ground_state": {"method": "r²SCAN", "program": "dft", "energy_above_hull_meV_per_atom": 137, "magnetic_order": "none"}, "notes_on_the_results": {"notes": ["The plasma frequency is 3.29 eV in the ab plane and 2.83 along c, with a root mean square of 3.14. On their own k-mesh, these sums have 0.51 states per eV and atom at the Fermi level.", "The resistivity times λ is 18.0 × 10⁻¹⁶ Ω m² in the ab plane and 22.6 along c, with a harmonic mean of 19.3."]}, "run_times": {"this_property": ["r²SCAN single point with band energies (12 atoms, 242 k-points, bands at 48 k-points): 64 s on 4 vCPUs (Intel Xeon).", "r²SCAN single point with band energies, 4 runs (12 atoms, 242 k-points): from 19 s (bands at 98 k-points) to 84 s (bands at 290 k-points) on 16 vCPUs (Intel Xeon), summing to 3.5 min.", "BoltzTraP2, band interpolation and Boltzmann transport, 3 runs (12 atoms, 9 bands): from 4 s (48 irreducible k-points) to 6 s (290 irreducible k-points) on 4 vCPUs (AMD EPYC), summing to 14 s.", "Together these used 61 vCPU-minutes."]}}